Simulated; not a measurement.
{"material": "GaN with Sr on 16.7% of the cation sites and Ti on 16.7% of the cation sites, stress-free", "wanted": "its permittivity, stiffness and piezoelectric constants", "series": ["GaN with 8 X on cation sites and 8 Ti on cation sites, in a cell of 48 formula units, stress-free: the element X changes", "GaN with n Sr on cation sites and n Ti on cation sites, in a cell of 48 formula units, stress-free: the number n changes", "GaN with 8 Sr on cation sites and 8 X on cation sites, in a cell of 48 formula units, stress-free: the element X changes"], "method": "Plane-wave PAW DFT, at 0 K, in a neutral periodic cell of 48 formula units, Ga32Sr8Ti8N48, with a smooth cutoff centred at 570 eV. Structures were searched with the learned potential PET-MAD, and relaxed on the forces of r²SCAN+rVV10. The cations are in one fixed quasi-random arrangement. The cell's a and c are relaxed, and it keeps its hexagonal shape.", "phases": {"wurtzite": {"not_found": "It had 1 of its 24 columns turn over. It ended with a mean buckling of 0.61 Å, 0 columns flat, and its atoms 0.23 Å rms sideways from their sites."}}, "run_times": ["one phase's search with PET-MAD, and its r²SCAN+rVV10 relaxations, 2 runs (96 atoms): 237 to 402 s each on 8 vCPUs (Intel Xeon)."]}